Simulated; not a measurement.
{"property": "nucleation of a metal on a surface: a small cluster, flat against heaped", "metal": "Rh", "atoms": 3, "substrate": "monolayer 1T-SnS₂", "series": ["Rh clusters on monolayer 1T-SnS₂, by the number of atoms", "Clusters of 3 atoms on monolayer 1T-SnS₂, by the metal", "Clusters of 3 Rh atoms, by the substrate"], "slab": "It's one free-standing layer. Its cell has 48 atoms.", "method": "Plane-wave PAW DFT, with a dipole correction, a 2×2 k-mesh and 0.03 eV of Gaussian smearing, from which the energies are extrapolated to none. r²SCAN+rVV10 (cutoff 450 eV) chose the structures. PBEsol (420 eV) and rev-vdW-DF2 (420 eV) relaxed those again wherever they give a value, with no wider search. Each of these has its own lattice constant. In the DFT code each final energy had a search for lower electronic states with collinear spins, which doesn't try every magnetic order. There is no spin–orbit, zero-point or thermal term, and no vibrations were calculated. The free atom is in each method's lowest state, which needn't be the real atom's.", "search": "The learned potentials PET-MAD-S v1.6.0 and PET-OMat-S v1.0.0 (with D3) and a third one relaxed 390 random, grown and altered starts, and any that split or came within 4.3 Å of its periodic image was dropped. r²SCAN+rVV10 at 450 eV on a 1×1 k-mesh shifted off Γ began to relax 10 of their low structures, and went on with 4, of which 2 had the full settings. A potential also chose some of the relaxations' steps, but every structure here ends on DFT's own forces (at most 0.06 eV/Å, or 0.08 in the other relaxed methods).", "definitions": "A cluster is heaped if an atom sits on top of others, or stands over 1.2 Å above one and clearly further from the slab, so an upright one counts. Any other is called flat, and can be tilted, puckered or even three-dimensional. Either may be a saddle. One under which a bond of the slab has parted counts apart, as reacted. Reactions, alloying and defects weren't searched for. But for their difference, the energies are of the lower of flat and heaped, and a positive binding is a gain.", "known_errors": "This method missed our own marks against measurements. In r²SCAN+rVV10, dimers' binding on metals had a median error of 47% (0.09 eV; always guessing the measured median gives 34%), too strong in 6 of 14, with the right sign in 10 of 11 changes over 0.1 eV. Lone atoms' binding, nearly all on metals, had a median error of 26% (0.53 eV; always guessing the measured median gives 15%), too strong in 21 of 26, with the right sign in 48 of 62 changes over 0.1 eV. Whether the flat cluster of six is the lower gave the observed wetting in 50 of 59 pairs, and wrongly said 'wets' in 9 and 'does not wet' in 0, while guessing that metals alone are wetted gets 50. No nitride, silica or passivated face was among these. A search of twice the effort from another seed, on 25 random pairs of this sort, ended over 0.1 eV lower for 8 of 129 structures and as much higher for 1 (by at most 1.2 eV, or 11% of that one's binding against free atoms). It found 6 forms that the first hadn't, and missed 3. With a denser mesh (and a metal one layer thicker) or a wider sheet, the binding per atom of 12 clusters of four against free atoms moved by at most 0.09 eV (2%). Heaped less flat moved by at most 0.11 eV (10% of its mean size), but for one case whose new search missed the lowest heap, by 2.0 eV.", "doubts": ["Some of these results are doubtful; see the notes after them."], "note": "Its flat form's atoms differ in height by 1.2 Å, so that form isn't a level layer.", "energies_eV": {"binding per atom, against lone adatoms": {"r²SCAN+rVV10": -0.5}, "binding of the last atom, against a lone adatom": {"r²SCAN+rVV10": -0.4}, "energy per atom over the bulk metal": {"r²SCAN+rVV10": 1.65}, "binding per atom, against free atoms": {"r²SCAN+rVV10": 4.14}}, "changes_of_form": ["In PBEsol the flat cluster fell apart.", "In rev-vdW-DF2 the flat cluster fell apart."], "forms_not_found": {"heaped": "Of the heaped structures that r²SCAN+rVV10 followed, 1 became flat."}, "reacted_over_the_lowest_intact_in_r²SCAN+rVV10_eV": -3.79, "structures_in_r²SCAN+rVV10": {"surface_cell_ang": [[14.62, 0.0], [7.31, 12.66]], "flat": {"shape": "planar", "raised_atoms": 0, "distances_between_neighbours_ang": [2.63, 2.74], "each_atom's_nearest_in_the_slab_ang": ["S 2.22, S 2.28, S 2.33, Sn 2.48", "S 2.32, S 2.33", "S 2.16, S 2.27, S 2.39"], "heights_over_the_clean_slab's_highest_atom_but_H_ang": [0.19, 1.43, 1.17], "largest_move_of_a_slab_atom_but_H_ang": 0.82, "bader_charge_e": 0.55, "atoms'_Hirshfeld_moments_muB": [0.0, 0.9, 0.0], "moment_of_the_cell_muB": 1.0, "highest_filled_and_lowest_empty_level_on_the_mesh_from_the_vacuum_eV": [-5.16, -4.88], "binding_within_the_cluster_lifted_off_and_frozen_eV": 3.69, "binding_of_that_frozen_cluster_to_the_slab_eV": 8.72, "distance_to_its_periodic_image_ang": 11.4, "atoms_from_its_middle_ang": ["Rh -1.89 -0.52 -0.74", "Rh 0.38 -0.98 0.50", "Rh 1.51 1.50 0.24"], "nearest_slab_atoms_ang": ["S -0.06 0.72 -1.01", "S 3.22 0.64 -1.00", "S -3.87 0.60 -0.89", "S -2.12 -2.83 -0.68", "S 1.44 -2.45 -0.96", "S 1.60 3.55 -0.97", "Sn -2.14 -0.51 -3.21"]}, "reacted": {"shape": "planar", "distances_between_neighbours_ang": [3.01, 3.01, 3.01], "each_atom's_nearest_in_the_slab_ang": ["S 2.26, S 2.26, S 2.35, Sn 2.46", "S 2.26, S 2.26, S 2.35, Sn 2.46", "S 2.26, S 2.26, S 2.35, Sn 2.45"], "heights_over_the_clean_slab's_highest_atom_but_H_ang": [0.14, 0.14, 0.14], "slab_bonds_parted": {"S–Sn": 6}, "largest_move_of_a_slab_atom_but_H_ang": 0.82, "bader_charge_e": 0.37, "atoms'_Hirshfeld_moments_muB": [0.0, 0.0, 0.0], "moment_of_the_cell_muB": 0.0, "work_function_eV": 4.93, "distance_to_its_periodic_image_ang": 11.6, "atoms_from_its_middle_ang": ["Rh 0.00 -1.74 0.00", "Rh -1.50 0.87 0.00", "Rh 1.50 0.87 0.00"], "nearest_slab_atoms_ang": ["S -2.20 -1.27 0.21", "S 0.00 2.54 0.21", "S 2.20 -1.27 0.21", "S -3.54 2.04 -0.04", "S 0.00 -4.09 -0.04", "S 3.54 2.04 -0.04", "Sn 1.85 1.07 -2.42", "Sn 0.00 -2.13 -2.42", "Sn -1.84 1.07 -2.42"]}}, "lone_adatom": {"binding_against_the_free_atom_eV": {"r²SCAN+rVV10": 4.64, "PBEsol": 5.71, "rev-vdW-DF2": 5.16}, "in_r²SCAN+rVV10": {"each_atom's_nearest_in_the_slab_ang": ["S 2.28, S 2.28, S 2.29, Sn 2.45"], "heights_over_the_clean_slab's_highest_atom_but_H_ang": [0.17], "largest_move_of_a_slab_atom_but_H_ang": 0.81, "bader_charge_e": 0.16, "atoms'_Hirshfeld_moments_muB": [0.6], "moment_of_the_cell_muB": 1.0, "highest_filled_and_lowest_empty_level_on_the_mesh_from_the_vacuum_eV": [-5.86, -5.25]}}, "free_atom's_unpaired_electrons": {"r²SCAN+rVV10": 3.0, "PBEsol": 3.0, "rev-vdW-DF2": 3.0, "HSE06+D3(BJ)": 3.0}, "bulk_metal_cohesive_energy_eV": {"r²SCAN+rVV10": 5.79, "PBEsol": 6.68, "rev-vdW-DF2": 6.11}, "clean_slab_in_r²SCAN+rVV10": {"band_edges_from_the_vacuum_on_a_3x3_mesh_through_Gamma_eV": [-7.12, -5.16]}, "other_runs": "Those of the lone adatom, the clean slab and the other references are in this pair's record of two atoms, and each smaller cluster's in its own.", "notes_on_the_results": {"doubts": ["With 2 and 3 Rh a reacted structure lies lower in r²SCAN+rVV10, so the intact ones that the energies use are only metastable."]}, "run_times": ["relaxations with a learned potential, and not DFT, 3 runs (51 atoms): 1 to 18 s each on one shared H100.", "search for a cluster's structures on the learned potential PET-MAD-S v1.6.0 (51 atoms): 171 s on 8 vCPUs (Intel Xeon).", "search for a cluster's structures on the learned potential PET-OMat-S v1.0.0 (51 atoms): 289 s on 8 vCPUs (AMD EPYC).", "r²SCAN+rVV10 points of a first look at a cluster, in the DFT code, 3 runs (51 atoms): 91 to 196 s each on 8 vCPUs (AMD EPYC, Intel Xeon).", "r²SCAN+rVV10 points of a first look at a cluster (first steps chosen on PET-OMat-S v1.0.0, corrected to them), in the DFT code, 4 runs (51 atoms): 189 to 267 s each on 8 vCPUs (AMD EPYC, AMD EPYC 9755).", "r²SCAN+rVV10 points of a first look at a cluster (first steps chosen on PET-MAD-S v1.6.0, corrected to them), in the DFT code, 3 runs (51 atoms): 244 to 587 s each on 8 vCPUs (Intel Xeon).", "r²SCAN+rVV10 points that relax a cluster, in the DFT code (51 atoms): 558 s on 8 vCPUs (AMD EPYC).", "r²SCAN+rVV10 points that relax a cluster (first steps chosen on PET-MAD-S v1.6.0, corrected to them), in the DFT code, 2 runs (51 atoms): 27 to 437 s each on 8 vCPUs (AMD EPYC 9755).", "r²SCAN+rVV10 points that relax a cluster (first steps chosen on PET-OMat-S v1.0.0, corrected to them), in the DFT code (51 atoms): 937 s on 8 vCPUs (AMD EPYC 9755).", "r²SCAN+rVV10 points that relax a cluster, with the search for lower states (first steps chosen on PET-MAD-S v1.6.0, corrected to them), in the DFT code, 2 runs (51 atoms): 448 to 462 s each on 16 vCPUs (Intel Xeon).", "PBEsol points that relax a cluster, with the search for lower states (first steps chosen on PET-MAD-S v1.6.0, corrected to them), in the DFT code (51 atoms): 298 s on 16 vCPUs (AMD EPYC 9755).", "rev-vdW-DF2 points that relax a cluster, with the search for lower states (first steps chosen on PET-MAD-S v1.6.0, corrected to them), in the DFT code (51 atoms): 446 s on 16 vCPUs (Intel Xeon 6975P-C).", "r²SCAN+rVV10 single points of a cluster lifted off its slab, with the search for lower states, in the DFT code (3 atoms): 603 s on 8 vCPUs (AMD EPYC 9755)."]}